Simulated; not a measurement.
{"series": "Single impacts of F at 5 eV on Si(100)-(2×1), with one F on each dimer atom, along the normal", "what_changes": "the aim", "about": "These values are gathered from the members' own records, and the series may have further members that aren't given here. A pair of members is compared in the methods that have both. The methods disagree on it if two put it in opposite orders, each by more than any stated margin, and it's otherwise too close to tell if one is within that margin. Signs are counted likewise. A percentage is null where the mean size is within the margin. Agreement between methods doesn't show that they're right.", "quantities": [{"quantity": "the share of its energy that the projectile takes away, in %", "methods_and_checks": ["Each value is from one trajectory of a neutral atom into a slab at rest, by Born–Oppenheimer dynamics in VASP in the functional that is named. It hasn't been checked against measurements. The periodic cells are small, which can change what leaves and the damage. Such cells were tested against much larger ones with Ar, on a learned potential. Where either cell lost an atom off its top, both lost as many in about 70%. The counts of broken bonds differed by 28% of their mean. Bonds are judged by distance."], "members": [{"member": "a point 0.1 Å from the highest Si atom", "note": "In r²SCAN: The F stays, and once relaxed lies 1.3 Å above the host's top, bonded to 1 Si (1.60 Å). Nothing leaves within 486 fs. Once relaxed, atoms of the slab that have moved by over 1 Å: 2 F (the deepest began 1.5 Å above the host's top). The furthest move is 2.05 Å. Bonds between its remaining atoms that are broken: 1 Si–Si. New ones: none. Its own record lists a doubt.", "r²SCAN": 0.0}, {"member": "point 1 of an evenly scattered sequence", "note": "In r²SCAN: The F stays, and once relaxed lies 3.0 Å beneath the host's top, bonded to 2 Si (1.76 to 1.78 Å). Nothing leaves within 280 fs. Once relaxed, atoms of the slab that have moved by over 1 Å: none. The furthest move is 0.62 Å. Bonds between its remaining atoms that are broken: 1 Si–Si. New ones: none. Its own record lists a doubt.", "r²SCAN": 0.0}]}, {"quantity": "the projectile's greatest depth beneath the host's highest atom, in Å", "methods_and_checks": ["Each value is from one trajectory of a neutral atom into a slab at rest, by Born–Oppenheimer dynamics in VASP in the functional that is named. It hasn't been checked against measurements."], "members": [{"member": "a point 0.1 Å from the highest Si atom", "note": "Its own record lists a doubt.", "r²SCAN": -0.03}, {"member": "point 1 of an evenly scattered sequence", "note": "Its own record lists a doubt.", "r²SCAN": 3.86}]}, {"quantity": "the greatest kinetic energy of any of the slab's atoms, in eV", "methods_and_checks": ["Each value is from one trajectory of a neutral atom into a slab at rest, by Born–Oppenheimer dynamics in VASP in the functional that is named. It hasn't been checked against measurements."], "members": [{"member": "a point 0.1 Å from the highest Si atom", "note": "Its own record lists a doubt.", "r²SCAN": 3.32}, {"member": "point 1 of an evenly scattered sequence", "note": "Its own record lists a doubt.", "r²SCAN": 1.83}]}, {"quantity": "the potential energy at the step with the greatest force on the projectile, in eV", "methods_and_checks": ["Single points in VASP on structures from one r²SCAN trajectory for each member, counted from the slab at rest and the projectile far away. All the methods share those structures, and what an impact leaves is partly chance, so their agreement doesn't make a jump between members a trend. No such energy has been checked against a measurement."], "members": [{"member": "a point 0.1 Å from the highest Si atom", "note": "Its own record lists a doubt.", "r²SCAN": 0.2, "r²SCAN+rVV10": 0.06, "PBEsol": -0.38, "RPBE": 0.74}, {"member": "point 1 of an evenly scattered sequence", "note": "Its own record lists a doubt.", "r²SCAN": -0.01, "r²SCAN+rVV10": -0.12, "PBEsol": -0.87, "RPBE": 0.17}], "agreement": {"margin": 0.2, "all methods": {"on_each_member's_sign": {"agree": 0, "disagree": 1, "too_close_to_tell": 1}, "on_each_pair's_order": {"agree": 0, "disagree": 0, "too_close_to_tell": 1}}, "r²SCAN+rVV10 against r²SCAN": {"on_each_member's_sign": {"agree": 0, "disagree": 0, "too_close_to_tell": 2}, "on_each_pair's_order": {"agree": 0, "disagree": 0, "too_close_to_tell": 1}, "mean_difference": -0.125, "mean_absolute_difference_as_percent_of_the_mean_size": null, "mean_absolute_difference_in_changes_between_members_as_percent_of_their_mean_size": 14.3}, "PBEsol against r²SCAN": {"on_each_member's_sign": {"agree": 0, "disagree": 0, "too_close_to_tell": 2}, "on_each_pair's_order": {"agree": 1, "disagree": 0}, "mean_difference": -0.72, "mean_absolute_difference_as_percent_of_the_mean_size": null, "mean_absolute_difference_in_changes_between_members_as_percent_of_their_mean_size": 133.3}, "RPBE against r²SCAN": {"on_each_member's_sign": {"agree": 0, "disagree": 0, "too_close_to_tell": 2}, "on_each_pair's_order": {"agree": 1, "disagree": 0}, "mean_difference": 0.36, "mean_absolute_difference_as_percent_of_the_mean_size": null, "mean_absolute_difference_in_changes_between_members_as_percent_of_their_mean_size": 171.4}}}]}